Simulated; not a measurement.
{"formula": "LiRa2ReO6", "space_group": "Fm-3m", "property": "orbital make-up of the electronic states", "method": {"name": "r²SCAN, with Löwdin's projections of the states", "program": "our DFT code", "known_error": "In our tests on 61 crystals, our DFT code and VASP agreed within 0.05 eV on a centre and 1 point on a share nine times in ten, but another choice of orbitals often changes a share by 10 to 60% of itself, and typically moves a centre by 0.1 eV, or by 0.3 for an early metal's d and 0.7 for a metal's p."}, "notes": ["Our DFT code projects the states on free atoms' orbitals, made orthogonal by Löwdin's method, and our own script averages over energy, so counts and shares are approximate.", "A shell's centre is the mean energy of the middle 80% of its filled states, over all its element's atoms, and its marks are the means around their 10% and 90% points. Its count includes its share of the bonds, so a formally empty shell has one too.", "What a shell has below the lowest energy that is counted, as in the 2s bands of N, O and F, is left out, so its count can be short.", "Energies are from the valence-band top, and states are counted down to −12 eV. A shell may have gaps between its marks, so its centre is a mean and needn't be a level. Weight in a distant band can pull a mark far out, and the centre too.", "The shares of the highest filled and the lowest empty state are means over any states that are degenerate with them. Those within 0.3 eV can differ, since a flatter band nearby can outweigh that state.", "The rest of the states lies in shells that aren't named, such as most elements' outer s, or in no orbital, as between the atoms. Most metals' empty p shells aren't projected on, so their neighbours' counts and shares take in part of that weight.", "The empty d shell of Ra is projected on for the shares, and not for the counts.", "The d shell of Ra is wide enough to take in part of the neighbours' states, so its weight in the filled states can be too high.", "These states are calculated without spin–orbit coupling, which would split Re 5d.", "The remaining notes are on the crystal's structure and ground state.", "Nearly all the compounds of Ra from which the hull is built are copies of like elements' compounds, so a missing competing phase is likelier than usual.", "The gap in r²SCAN is typically 20 to 30% too narrow, by our tests."], "structure": {"cell": {"a": 8.289}, "sites": [["Li", "4a", 0, 0, 0], ["Ra", "8c", 0.25, 0.25, 0.25], ["Re", "4b", 0.5, 0.5, 0.5], ["O", "24e", 0.2725, 0, 0]], "relaxed_in": "r²SCAN", "starting_structure": "a guess, made by putting other elements into another crystal's structure, with its cell estimated from like compounds, by learned potentials and a fit to DFT's volumes"}, "values": {"filled_shells": {"Re 5d": {"electrons_per_atom": 3.9, "centre_eV": -4.39, "lower_mark_eV": -5.6, "upper_mark_eV": -3.8}, "O 2p": {"electrons_per_atom": 5.0, "centre_eV": -1.81, "lower_mark_eV": -4.7, "upper_mark_eV": -0.3}}, "shares_within_0.3_eV_of_the_valence_band_top_percent": {"O 2p": 96, "Ra 6d": 1, "the rest": 2}, "shares_within_0.3_eV_of_the_conduction_band_bottom_percent": {"Re 5d": 56, "O 2p": 28, "Ra 6d": 12, "the rest": 4}, "shares_of_the_highest_filled_state_percent": {"O 2p": 99, "the rest": 1}, "shares_of_the_lowest_empty_state_percent": {"Re 5d": 59, "O 2p": 23, "Ra 6d": 14, "the rest": 4}}, "ground_state": {"method": "r²SCAN", "program": "our DFT code", "energy_above_hull_meV_per_atom": 0, "magnetic_order": "none"}, "run_times": {"this_property": ["Our DFT code, r²SCAN single point with density of states, 2 runs (10 atoms, 6×6×6 k-mesh, 12×12×12 k-mesh for the density of states): 4 to 10 s each on 16 vCPUs.", "Of these, the runs added for the analysis of the shells (methods run: r²SCAN) used 2.7 vCPU-minutes.", "Of these, the runs added for the analysis of the band edges (methods run: r²SCAN) used 64 vCPU-seconds.", "A calculation may also rest on runs that weren't added for it."]}}